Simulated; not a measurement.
{"formula": "Cd2GeP4", "space_group": "Pnma", "property": "pair of antisites", "of": {"defect": "Cd and Ge on each other's sites", "charge": 0}, "method": {"name": "r²SCAN supercell, relaxed in a fixed cell", "program": "dft", "known_error": "It wasn't checked against measurement; in our tests larger cells changed it by up to 0.52 eV, and may change it by more where the two atoms aren't neighbours or leave their sites."}, "notes": ["Two nearby atoms of unlike elements, from among Cd and Ge, were exchanged in a supercell of 84 atoms that repeats every 10.0 Å, and all atoms were relaxed in the fixed cell.", "Only the neutral defect was calculated, though in a crystal with a gap a charged one may cost less."], "values": {"energy_to_exchange_two_nearby_atoms_eV": 1.92}, "structure": {"cell": {"a": 7.056, "b": 7.043, "c": 12.35}, "sites": [["Cd", "8d", 0.0914, 0.0185, 0.1331], ["Ge", "4c", 0.418, 0.25, 0.9206], ["P", "4c", 0.0959, 0.25, 0.4168], ["P", "4c", 0.0992, 0.25, 0.9621], ["P", "8d", 0.0433, 0.5151, 0.6708]], "relaxed_in": "r²SCAN", "starting_structure": "a guess, made by putting other elements into another crystal's structure, and relaxing or resizing it with learned potentials"}, "ground_state": {"method": "r²SCAN", "program": "dft", "energy_above_hull_meV_per_atom": 31, "magnetic_order": "none"}, "notes_on_the_results": {"notes": ["The cheapest pair is Cd–Ge (3.85 Å), whose exchange takes 1.92 eV.", "The mean distance to the atoms that were nearest to each site goes from 2.62 to 2.46 Å with Ge on Cd's site (4 P, which end at 2.34 to 2.55 Å) and from 2.35 to 2.54 Å with Cd on Ge's site (4 P).", "The crystal's gap in r²SCAN is 0.86 eV, and the swap leaves 2.0 empty states in it, about 0.6 eV above the valence band.", "A learned potential (PET-OMat) gave DFT its first guesses, and found no other low minimum by pushing the atoms around this pair, leaving aside any in which it goes back. Also relaxed: Cd–Ge (4.02 Å), 0.04 eV higher; Cd–Ge (4.11 Å), 0.09 eV higher; Cd–Ge (4.00 Å), 0.09 eV higher.", "The remaining notes are on the crystal's structure and ground state.", "At its size, the gap in r²SCAN is typically 20 to 40% too narrow, by our tests, and can be under half the real one."]}, "run_times": {"this_property": ["The learned potential PET-OMat, relaxations of a supercell with an antisite pair (84 atoms, 4 defect positions): 48 s on 16 vCPUs (AMD EPYC).", "r²SCAN relaxation in a fixed cell, 5 runs (84 atoms, 6 k-points): from 47 s (4 steps) to 78 s (7 steps) on 16 vCPUs (AMD EPYC), summing to 5.1 min.", "r²SCAN single point, 13 runs: from 33 s (28 atoms, 72 k-points) to 2.2 min (84 atoms, 24 k-points) on 16 vCPUs (AMD EPYC), summing to 16 min.", "r²SCAN single point (28 atoms, 18 k-points): 18 s on 4 vCPUs (AMD EPYC).", "Together these used 6.0 vCPU-hours.", "Its runs, timed or not, include those on the perfect crystal."]}}